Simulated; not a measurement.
{"formula": "FrYTe2", "space_group": "R-3m", "property": "effective masses", "method": {"name": "r²SCAN+rVV10 without spin–orbit coupling or phonons, as the bare bands' conductivity masses, averaged over each edge's carriers at 300 K", "program": "The DFT code and BoltzTraP2 26.3.1", "known_error": "In our tests against HSE06 with spin–orbit coupling, r²SCAN's mean masses were 8% off for the electrons of 12 semiconductors and 13% off for the holes of nine, which were mostly too light."}, "notes": ["A carrier's mass is the harmonic mean over directions.", "The distance to the next band is the least at one k-point, among the states within 0.1 eV of the edge.", "Spin–orbit coupling on its heavy atoms can change the masses markedly.", "Spin–orbit coupling splits a degenerate valence top, and can make the holes' density-of-states mass lighter.", "Coordinates of k are in the reciprocal axes of the conventional cell.", "The remaining notes are on the crystal's structure and ground state.", "Nearly all the compounds of Fr from which the hull is built are copies of like elements' compounds, so a missing competing phase is likelier than usual.", "The gap in r²SCAN+rVV10 is typically 20 to 30% too narrow, by our tests.", "With spin–orbit coupling a gap in r²SCAN+rVV10 is usually too narrow, so it needn't be nearer the real one than the gap without."], "structure": {"cell": {"a": 4.51, "c": 27.083}, "sites": [["Fr", "3a", 0, 0, 0], ["Y", "3b", 0, 0, 0.5], ["Te", "6c", 0, 0, 0.2292]], "relaxed_in": "r²SCAN+rVV10", "starting_structure": "a guess, made by putting other elements into another crystal's structure, with its cell estimated from like compounds, by learned potentials and a fit to DFT's volumes"}, "values": {"electron_mass_mₑ": 0.46, "electron_masses_by_direction_mₑ": {"in the ab plane": 0.42, "along c": 0.57}, "electron_density_of_states_mass_mₑ": 1.2, "effective_density_of_conduction_states_at_300_K_per_cm3": 3.3e+19, "conduction_bottom_at": "zone-boundary point k = (0, 0.5, 1)", "distance_to_the_next_conduction_band_eV": 1.74, "hole_mass_mₑ": 0.57, "hole_masses_by_direction_mₑ": {"in the ab plane": 0.4, "along c": 3.6}, "hole_density_of_states_mass_mₑ": 1.2, "effective_density_of_valence_states_at_300_K_per_cm3": 3.4e+19, "valence_top_at": "Γ", "distance_to_the_next_valence_band_eV": 0.0}, "ground_state": {"method": "r²SCAN+rVV10", "program": "dft", "energy_above_hull_meV_per_atom": 0, "magnetic_order": "none"}, "notes_on_the_results": {"notes": ["Two bands meet at the valence top, to within 5 meV."]}, "run_times": {"this_property": ["r²SCAN+rVV10 single point with band energies, 4 runs (4 atoms, 50 k-points): from 18 s (bands at 48 k-points) to 39 s (bands at 249 k-points) on 4 vCPUs (Intel Xeon), summing to 2.1 min.", "r²SCAN+rVV10 single point with band energies, 2 runs (4 atoms, 50 k-points, bands at 320 k-points): 13 to 18 s each on 16 vCPUs (Intel Xeon).", "BoltzTraP2, band interpolation and Boltzmann transport (4 atoms, 4 bands, 718 irreducible k-points): 29 s on 4 vCPUs (Intel Xeon).", "Together these used 19 vCPU-minutes."]}}